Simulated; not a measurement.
{"title": "Diffusion of S through Pd, as an interstitial", "series": ["Light impurities in Pd, between the sites", "S in elemental metals, between the sites"], "method": "Plane-wave PAW DFT in VASP 6.6.1, in a neutral periodic cell of the ideal crystal, of fixed size, with no spin–orbit coupling. The supercells have no spin, though PBEsol tested the guest's main structures for a moment. The learned potentials PET-OMat-S 1.0 and PET-MAD-S 1.6 proposed structures and shaped the optimiser's steps, and give none of the values. r²SCAN relaxed them with quicker settings: a coarse 2×2×2 k-mesh, a smearing of 0.2 eV, a cutoff of 400 eV, and softer PAW datasets, some with fewer semicore shells. Those also gave the guest's force constants, by central differences with the host held still. Its final energies are single points at 500 eV, with the recommended or harder datasets, on a 5×5×5 mesh in the coarse mesh's density (Harris's energy), extrapolated from a smearing of 0.1 eV to none. For those each structure was given any symmetry that it had within 0.1 Å, and stretched to those datasets' lattice, which was relaxed at 800 eV. r²SCAN+rVV10, PBEsol and RPBE gave single points at those structures on the coarse mesh, stretched to each one's own lattice (for r²SCAN+rVV10 only to first order, by the pressure), and take r²SCAN's correction for the mesh and its force constants. Each relaxed its own gases and elements.", "search": "Between them the potentials found 5 forms and tried 40 paths. r²SCAN's runs on those that could matter numbered 4 for single points, 1 for relaxations and 1 for searches for saddles. Each new saddle that converged was followed down to its ends. Twenty random cases were searched again, harder and from another seed but with the same potentials. They gave no path that was over 0.02 eV (1%) lower. The guest may push out a host atom that stays near, but the crystal has no other defect. In a real film, grain boundaries are often much faster than the lattice.", "definitions": "A migration barrier is the highest saddle of the lowest path found on which the guest can travel without end in those directions, over its lowest form. Directions are on the conventional cell's three axes. The diffusivity is a lone interstitial's, from harmonic transition-state theory for each hop found, summed over the crystal's network of them. It counts only the guest's own vibrations, and leaves out the host's, tunnelling, recrossing, expansion, melting and changes of phase. The theory fails where a barrier is under a few kT, and an error of 0.1 eV is 0.75 decades at 400 °C. The activation energy and D₀ are those of the tangent to ln D against 1/kT. The permeability is the interstitials' steady flux times a film's thickness, with 1 bar of each named gas on one side and no guest on the other. It assumes a dilute solution, surfaces in equilibrium with the gases, and that no compound of the guest forms, so under a reactive gas it's only a coefficient, to be scaled down to the guest's real activity. A relaxation volume is the defect's swelling of the crystal at a fixed shape: the rise in the cell's pressure times its volume, over the bulk modulus for an even scaling of the perfect crystal. A free crystal's can differ much where the crystal is anisotropic or its atoms shift under pressure, and a small one even in sign. The strain energy is roughly what the even swelling would release, and hasn't been taken off.", "known_errors": "We found no sound measurement for this sort of guest and host, so these values are unchecked. In tests, a still finer mesh moved barriers by up to 0.04 eV (3%) in eight cases, harder datasets at 600 eV by up to 0.01 eV (1%) in six, and a self-consistent density by as much in five. The fine mesh's own correction can be 0.2 eV (about 10%), so the path that the coarse one chose may not be quite the lowest. The cell's size wasn't tested. Relaxation volumes come from the coarse mesh, and were up to 12% off for five interstitials, and probably about 20% for copper's vacancy, though one doubtful test gave 50%. A hop that seemed to lie well under the highest had only one single point, which can miss its top.", "doubts": ["With spin, r²SCAN makes this crystal ferromagnetic, though PBEsol doesn't. These runs leave that out."], "host": {"name": "Pd", "structure": "face-centred cubic", "space_group": "Fm-3m (225)", "r²SCAN lattice constants, Å": [3.915, 3.915, 3.915], "r²SCAN bulk modulus, under a uniform stretch with no relaxation, GPa": 184, "supercell": "108 sites, about 12 Å or more from their images"}, "traps": "In r²SCAN, a vacancy binds this guest by 1.30 eV. With vacancies in equilibrium, r²SCAN has only about 10^-3 of the guests as interstitials at 400 °C. So a measured diffusivity would be that much lower, unless the guest moves faster with vacancies, which wasn't calculated. Such traps lower the effective diffusivity, but not the steady permeation by interstitials.", "values": {"migration barrier in all three dimensions, eV": {"static": {"r²SCAN": 1.1, "r²SCAN+rVV10": 1.13, "PBEsol": 1.27, "RPBE": 1.03}, "with zero-point energies": {"r²SCAN": 1.08, "r²SCAN+rVV10": 1.11, "PBEsol": 1.25, "RPBE": 1.01}}, "agreement": "r²SCAN, r²SCAN+rVV10, PBEsol and RPBE put the lowest static barrier from 1.03 to 1.27 eV, a spread of 22% of r²SCAN's value.", "diffusivity": {"log₁₀ D, with D in m²/s": {"100 °C": {"r²SCAN": -21.0, "r²SCAN+rVV10": -21.4, "PBEsol": -23.2, "RPBE": -20.0}, "400 °C": {"r²SCAN": -14.4, "r²SCAN+rVV10": -14.6, "PBEsol": -15.6, "RPBE": -13.8}, "800 °C": {"r²SCAN": -11.3, "r²SCAN+rVV10": -11.4, "PBEsol": -12.1, "RPBE": -11.0}}, "activation energy at 400 °C, eV": {"r²SCAN": 1.1, "r²SCAN+rVV10": 1.13, "PBEsol": 1.27, "RPBE": 1.03}, "log₁₀ D₀ at 400 °C, with D₀ in m²/s": {"r²SCAN": -6.1, "r²SCAN+rVV10": -6.1, "PBEsol": -6.1, "RPBE": -6.1}}, "log₁₀ of the permeability, in atoms m⁻¹ s⁻¹": {"under S₂": {"100 °C": {"r²SCAN": 8.6, "r²SCAN+rVV10": 9.5, "PBEsol": 7.4, "RPBE": 5.7}, "400 °C": {"r²SCAN": 12.5, "r²SCAN+rVV10": 13.1, "PBEsol": 11.9, "RPBE": 10.9}, "800 °C": {"r²SCAN": 14.4, "r²SCAN+rVV10": 14.7, "PBEsol": 14.0, "RPBE": 13.4}}, "under H₂S and H₂": {"100 °C": {"r²SCAN": 0.6, "r²SCAN+rVV10": 1.7, "PBEsol": -2.5, "RPBE": -1.7}, "400 °C": {"r²SCAN": 9.2, "r²SCAN+rVV10": 9.7, "PBEsol": 7.4, "RPBE": 7.9}, "800 °C": {"r²SCAN": 13.2, "r²SCAN+rVV10": 13.6, "PBEsol": 12.1, "RPBE": 12.4}}}}, "the lowest form, in r²SCAN": {"form": "The guest lies 1.96 Å from the nearest site, which is one of Pd.", "guest's nearest atoms' distances, Å": {"Pd": [2.17, 2.17, 2.17, 2.17, 2.17, 2.17]}, "guest's Bader charge, e": -0.02, "guest's Bader volume, Å³": 10.4, "quanta of the guest's vibrations, meV": [51, 51, 51], "relaxation volume, Å³": 20.0, "strain energy of the fixed cell, eV": 0.14, "atoms around the guest (x y z from it, Å)": "Pd 0.00 0.00 -2.17; Pd 0.00 0.00 2.17; Pd -2.17 0.00 0.00; Pd 2.17 0.00 0.00; Pd 0.00 -2.17 0.00; Pd 0.00 2.17 0.00; Pd -1.99 -1.99 -1.99; Pd -1.99 1.99 -1.99; Pd 1.99 -1.99 -1.99; Pd 1.99 1.99 -1.99; Pd -1.99 -1.99 1.99; Pd -1.99 1.99 1.99; Pd 1.99 -1.99 1.99; Pd 1.99 1.99 1.99"}, "the highest saddle for travel in all three dimensions, in r²SCAN": {"on a hop in which": "the guest moves 1.69 Å", "form": "The guest lies 1.6 Å from the nearest site, which is one of Pd.", "guest's nearest atoms' distances, Å": {"Pd": [2.08, 2.08, 2.08, 2.2]}, "guest's Bader charge, e": -0.02, "guest's Bader volume, Å³": 11.8, "quanta of the guest's vibrations across the path, meV": [59, 59], "relaxation volume, Å³": 22.7, "strain energy of the fixed cell, eV": 0.18, "atoms around the guest (x y z from it, Å)": "Pd -0.94 -0.94 -1.60; Pd 1.60 -0.94 0.94; Pd -0.94 1.60 0.94; Pd 1.27 1.27 -1.27; Pd -0.70 -0.70 2.67; Pd -2.67 -0.70 0.70; Pd -0.70 -2.67 0.70; Pd -2.69 1.26 -1.26; Pd 1.26 -2.69 -1.26; Pd 1.26 1.26 2.69"}, "path": {"about": "These hops can be repeated without end, with any steps between forms that differ by under 0.35 Å, which are taken to have no barrier and aren't listed. Energies here are r²SCAN's with the quicker settings, which can be 0.1 eV or more off, over form A, which is the lowest. A form with no energy wasn't fully relaxed in DFT, and its shape may be a learned potential's.", "forms": {"A": {"energy, eV": 0.0, "form": "The guest lies 1.96 Å from the nearest site, which is one of Pd.", "guest's nearest atoms' distances, Å": {"Pd": [2.17, 2.17, 2.17, 2.17, 2.17, 2.17]}}, "B": {"energy, eV": null, "form": "The guest lies 1.68 Å from the nearest site, which is one of Pd.", "guest's nearest atoms' distances, Å": {"Pd": [2.09, 2.09, 2.09, 2.09]}}}, "hops": [{"from": "A", "to": "B", "in which": "the guest moves 1.69 Å", "top, eV": 1.18}, {"from": "B", "to": "A", "in which": "the guest moves 1.69 Å", "top, eV": 1.18}]}, "run_times": ["a perfect crystal, relaxed in r²SCAN in VASP, 3 runs (1 atoms): 55 to 82 s each on 32 vCPUs (AMD EPYC).", "a perfect crystal, relaxed in PBEsol in VASP, 2 runs (1 atoms): 44 to 87 s each on 32 vCPUs (AMD EPYC).", "a perfect crystal, relaxed in RPBE in VASP, 2 runs (1 atoms): 51 to 67 s each on 32 vCPUs (AMD EPYC).", "a perfect crystal, relaxed in r²SCAN+rVV10 in VASP, 2 runs (1 atoms): 38 to 64 s each on 32 vCPUs (AMD EPYC).", "a reference gas, relaxed in r²SCAN in VASP, with its vibrations, 3 runs (2 to 3 atoms): 197 to 384 s each on 16 vCPUs (AMD EPYC).", "a reference gas, relaxed in PBEsol in VASP, with its vibrations, 3 runs (2 to 3 atoms): 159 to 232 s each on 16 vCPUs (AMD EPYC).", "a reference gas, relaxed in RPBE in VASP, with its vibrations, 3 runs (2 to 3 atoms): 90 to 222 s each on 16 vCPUs (AMD EPYC, Intel Xeon).", "a reference gas, relaxed in r²SCAN+rVV10 in VASP, with its vibrations, 3 runs (2 to 3 atoms): 550 to 1,131 s each on 16 vCPUs (AMD EPYC, Intel Xeon).", "single points in r²SCAN and r²SCAN+rVV10 in VASP, with Bader charges by critic2, and r²SCAN's levels on the fine mesh, 3 runs (108 to 109 atoms): 3,157 to 4,561 s each on 32 vCPUs (AMD EPYC, Intel Xeon).", "a PBEsol single point in VASP, on the coarse mesh, 3 runs (108 to 109 atoms): 579 to 1,155 s each on 16 vCPUs (AMD EPYC, Intel Xeon).", "a RPBE single point in VASP, on the coarse mesh, 3 runs (108 to 109 atoms): 672 to 1,257 s each on 16 vCPUs (AMD EPYC, Intel Xeon).", "a search for forms and paths with the learned potential PET-OMat-S 1.0, which only proposes structures (109 atoms): 486 s on 8 vCPUs (AMD EPYC).", "a search for forms and paths with the learned potential PET-MAD-S 1.6, which only proposes structures (109 atoms): 722 s on 8 vCPUs (AMD EPYC).", "the choice of the next runs, with any further paths from the learned potential PET-OMat-S 1.0, 3 runs: 2 to 3 s each on 4 vCPUs (AMD EPYC).", "a r²SCAN single point in VASP, to screen a proposed structure, 4 runs (109 atoms): 983 to 1,662 s each on 16 vCPUs (AMD EPYC, Intel Xeon).", "a r²SCAN relaxation in VASP, with the guest's force constants (109 atoms): 2,831 s on 32 vCPUs (AMD EPYC).", "a r²SCAN search for a saddle in VASP, with the guest's force constants and a descent to its ends (109 atoms): 6,471 s on 32 vCPUs (Intel Xeon).", "PBEsol single points in VASP, with and without spin, 2 runs (109 atoms): 2,212 to 2,505 s each on 16 vCPUs (AMD EPYC)."]}